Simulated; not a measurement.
{"material": "P-3m1 AgScSe₂(10-10) on Fdd2 Au₂O₃(100)", "family": "junctions of semiconductors and insulators", "design": {"substrate": "Au2O3", "film": "AgScSe2", "fit": 1}, "method": "One abrupt interface between two stoichiometric slabs in vacuum, at 0 K, with the film strained to the substrate. Indices are on the axes of each space group's standard setting. Each crystal was relaxed beforehand in r²SCAN+rVV10 in VASP. The learned potential PET-MAD ranked its faces and endings, and with D3 chose the arrangement, and but for magnetic metals and some other magnets set the film's thinning and inner displacements and each slab's far face, which DFT holds as they are. r²SCAN+rVV10 in our DFT code (PAW, 480 eV, dipole correction) relaxed up to 6 Å on each side of the interface, and the same atoms of each slab alone, for up to three pairs of endings. The values are those of the pair with the highest work of separation less the cost of its two cuts, which is the potential's less what the bare slabs gain in DFT. Band edges are those of the unstrained bulk crystals in HSE06, plus any spin–orbit shift from r²SCAN in VASP, lined up by the atoms' potentials in each slab's middle, and followed to the interface along any field there.", "check_against_measurements": {"summary": "The valence offsets were compared with published measurements on 103 pairs, whatever face was measured, and the conduction offsets on 40, many of them derived from measured gaps. They were 0.91 and 0.93 eV off (root mean square). Half of the valence offsets were within 0.38 eV, but 19 missed by over 1 eV, and the worst by 3.9 eV. Sorted afterwards, those with a face that is said to be made neutral by a partly filled plane, or with a warning of a field, did no better than predicting no change, and those with a gap of over 6 eV were about 1.2 eV off. The work and the dipole are unchecked. About a fifth of the library was added after this comparison: most of its magnets, ordered alloys and semimetals, every crystal of over 24 atoms, and those with Pr, Nd or a noble gas.", "properties": {"valence offset": {"bar": "missed, with a mean error in a change of 0.92 eV, against a bar of 0.35 and 1.76 for predicting no change", "least_change_taken_as_resolved": "0.95 eV"}, "conduction offset": {"bar": "missed, with a mean error in a change of 0.70 eV, against a bar of 0.35 and 1.42 for predicting no change", "least_change_taken_as_resolved": "0.95 eV"}}}, "known_limit": "Our DFT code often warns that a k-mesh, which is shifted off Γ, lacks the crystal's symmetry. For 107 bulk crystals with that warning, the HSE06 gaps were within 0.1 eV of VASP's. Its effect on the slabs is untested.", "warnings": ["Nothing tests how far the two crystals would react in time, or whether this interface could be grown. Other faces, endings or oxygen contents can give very different values."], "caution": "Some of these results are doubtful; see the notes after them.", "substrate": {"formula": "Au2O3", "space_group": "Fdd2", "lattice_lengths_A": [10.542, 12.862, 3.847], "face": "(100)", "cells_in_the_ending": 1, "outer_planes_before_relaxing": "Au, O₂ at 1.1 Å, O at 1.4 Å, Au₂ at 2.6 Å (the cut goes through a plane of Au₂, and leaves it partly filled, with Au)", "on_the_relaxed_bare_face": "each element's outermost atom lies at a depth of 0.0 Å for Au and 0.1 Å for O", "hse06_gap_eV": 2.5, "r2scan_rvv10_gap_without_spin_orbit_coupling_eV": 1.28, "spin_orbit_coupling_included": true, "bare_ionisation_energy_eV": 7.67, "bare_electron_affinity_eV": 5.17}, "film": {"formula": "AgScSe2", "space_group": "P-3m1", "lattice_lengths_A": [3.885, 3.885, 6.591], "face": "(10-10)", "cells_in_the_ending": 1, "outer_planes_before_relaxing": "Se, AgSc at 1.1 Å, Se at 2.2 Å", "on_the_relaxed_bare_face": "each element's outermost atom lies at a depth of 0.0 Å for Se, 1.1 Å for Ag and 1.2 Å for Sc", "note": "The lattice lengths are the unstrained crystal's, and the bare levels the strained film's.", "hse06_gap_eV": 1.35, "r2scan_rvv10_gap_without_spin_orbit_coupling_eV": 0.91, "spin_orbit_coupling_included": true, "bare_ionisation_energy_eV": 5.87, "bare_electron_affinity_eV": 4.52}, "fit": "2 cells of AgScSe₂(10-10) on 2 of Au₂O₃(100), with [1-210] along [001], in 49.5 Å² and 146 atoms; the film is strained by −1.0% and −2.4% in the plane and +1.7% along its normal", "values": {"valence_offset_eV": 1.28, "conduction_offset_eV": 0.13, "work_of_separation_J_per_m2": 2.6, "shortest_distance_across_A": 1.82, "interface_dipole_eV": -0.52, "alignment": "between types I and II, as the two conduction edges are nearly level"}, "standard_errors": {}, "definitions": {"valence_offset_eV": "The film's valence edge less the substrate's.", "conduction_offset_eV": "The film's conduction edge less the substrate's.", "work_of_separation_J_per_m2": "The energy to part the interface into two relaxed slabs, with the film still strained.", "shortest_distance_across_A": "The shortest distance between an atom of the substrate and one of the film.", "interface_dipole_eV": "How far joining raises the film's levels against the substrate's, from where a common vacuum level puts them."}, "search": ["the learned potential PET-MAD, with D3's dispersion, relaxed 32 placings, and has a work of separation of 2.85 J/m² for this one", "Au₂O₃ ends, before relaxing and in one cell of its face, in Au, O₂ at 1.1 Å, O at 1.4 Å, Au₂ at 2.6 Å (the cut goes through a plane of Au₂, and leaves it partly filled, with Au)", "AgScSe₂ ends, before relaxing and in one cell of its face, in Se, AgSc at 1.1 Å, Se at 2.2 Å"], "other_endings": [], "bonding": "shortest distance across 1.82 Å (Sc–O, the film's atom first); contacts within 1.17 times their covalent radii and 0.7 Å of both atoms' shortest: Sc–O 10.1 per nm² at 1.82–2.16 Å, Se–Au 6.1 per nm² at 2.42–2.48 Å, Ag–Au 4.0 per nm² at 2.72–3.10 Å", "structure": {"cell_A": [[3.847, 0.0, 0.0], [0.0, 12.862, 0.0], [0.0, 0.0, 60.48]], "symbols": "Au O O O Au Au O O O Au Au O O O Au Au O O O Au Au O O O Au Au O O O Au Au O O O Au Au O O O Au Au O O O Au Au O O O Au Au O O O Au Au O O O Au Au O O O Au Au O O O Au Au O O O Au Au O O O Au Au O O O Au Au O O O Au Se Ag Sc Se Se Ag Sc Se Se Ag Sc Se Se Ag Sc Se Se Ag Sc Se Se Ag Sc Se Se Ag Sc Se Se Ag Sc Se Se Ag Sc Se Se Ag Sc Se Se Ag Sc Se Se Ag Sc Se Se Ag Sc Se Se Ag Sc Se", "substrate_atoms": 90, "positions_from_the_learned_potential_A": [[0.4, 2.21, 7.09], [0.62, 4.19, 7.3], [0.2, 0.24, 7.44], [2.32, 2.2, 7.64], [1.96, 3.92, 8.77], [2.76, 0.56, 8.9], [1.44, 5.42, 9.96], [3.19, 3.25, 10.19], [1.4, 1.06, 10.37], [2.84, 5.86, 11.42], [1.91, 2.64, 11.56], [2.41, 4.27, 12.61], [2.18, 0.0, 12.8], [0.48, 2.16, 12.99], [3.83, 3.8, 14.04], [0.94, 0.59, 14.2], [3.37, 5.37, 15.25], [1.22, 3.22, 15.44], [3.37, 1.06, 15.63], [0.94, 5.84, 16.67], [3.83, 2.63, 16.84], [0.48, 4.27, 17.88], [0.26, 0.0, 18.07], [2.41, 2.16, 18.27], [1.9, 3.8, 19.31], [2.86, 0.59, 19.48], [1.44, 5.37, 20.52], [3.15, 3.22, 20.71], [1.44, 1.06, 20.9], [2.86, 5.84, 21.94], [1.9, 2.63, 22.11], [2.41, 4.27, 23.15], [2.18, 0.0, 23.35], [0.48, 2.16, 23.54], [3.84, 3.82, 24.57], [0.92, 0.57, 24.72], [3.4, 5.39, 25.8], [1.16, 3.21, 26.0], [3.34, 0.95, 26.13], [0.8, 5.77, 27.37], [3.57, 2.61, 27.23], [0.02, 4.22, 28.32], [3.66, 12.8, 28.99], [2.08, 2.07, 28.41], [2.49, 4.3, 30.05], [2.32, 8.64, 7.09], [2.55, 10.62, 7.3], [2.12, 6.67, 7.44], [0.4, 8.63, 7.64], [0.04, 10.35, 8.77], [0.84, 6.99, 8.9], [3.37, 11.85, 9.96], [1.26, 9.68, 10.19], [3.32, 7.49, 10.37], [0.92, 12.29, 11.42], [3.83, 9.07, 11.56], [0.48, 10.7, 12.61], [0.26, 6.43, 12.8], [2.41, 8.59, 12.99], [1.9, 10.23, 14.04], [2.86, 7.02, 14.2], [1.44, 11.8, 15.25], [3.15, 9.65, 15.44], [1.44, 7.49, 15.63], [2.86, 12.27, 16.67], [1.9, 9.06, 16.84], [2.41, 10.7, 17.88], [2.18, 6.43, 18.07], [0.48, 8.59, 18.27], [3.83, 10.23, 19.31], [0.94, 7.02, 19.48], [3.37, 11.8, 20.52], [1.22, 9.65, 20.71], [3.37, 7.49, 20.9], [0.94, 12.27, 21.94], [3.83, 9.06, 22.11], [0.48, 10.7, 23.15], [0.26, 6.43, 23.35], [2.41, 8.59, 23.54], [1.89, 10.21, 24.59], [2.89, 7.02, 24.77], [1.4, 11.79, 25.78], [3.08, 9.65, 26.04], [1.53, 7.36, 26.32], [2.74, 12.24, 27.25], [1.8, 9.01, 27.4], [2.07, 10.73, 28.42], [1.74, 6.05, 29.17], [0.47, 8.42, 28.82], [0.4, 10.69, 29.93], [2.9, 6.56, 53.39], [0.98, 4.91, 52.15], [0.98, 7.86, 52.15], [2.9, 9.57, 51.19], [0.98, 6.61, 49.85], [2.9, 4.88, 48.83], [2.9, 8.17, 48.81], [0.98, 9.68, 47.67], [2.9, 6.69, 46.55], [0.98, 4.97, 45.39], [0.98, 8.18, 45.39], [2.9, 9.68, 44.24], [0.98, 6.69, 43.12], [2.91, 4.97, 41.97], [2.9, 8.18, 41.97], [0.98, 9.68, 40.82], [2.9, 6.69, 39.7], [0.98, 4.97, 38.55], [0.98, 8.18, 38.55], [2.9, 9.68, 37.4], [0.98, 6.69, 36.28], [2.92, 5.09, 35.18], [2.89, 8.21, 35.0], [0.92, 9.8, 34.15], [3.12, 6.92, 32.44], [1.15, 5.05, 32.3], [1.15, 7.53, 30.33], [2.35, 10.0, 31.34], [2.9, 0.13, 53.39], [0.98, 11.34, 52.15], [0.98, 1.43, 52.15], [2.9, 3.14, 51.19], [0.98, 0.17, 49.85], [2.9, 11.31, 48.83], [2.9, 1.74, 48.81], [0.98, 3.24, 47.67], [2.9, 0.26, 46.55], [0.98, 11.4, 45.39], [0.98, 1.75, 45.39], [2.9, 3.24, 44.24], [0.98, 0.26, 43.12], [2.91, 11.4, 41.97], [2.9, 1.75, 41.97], [0.98, 3.24, 40.82], [2.9, 0.26, 39.7], [0.98, 11.4, 38.55], [0.98, 1.75, 38.55], [2.9, 3.24, 37.4], [0.98, 0.26, 36.28], [2.86, 11.45, 35.25], [2.9, 1.85, 35.12], [1.0, 3.39, 34.3], [2.79, 0.93, 32.41], [0.7, 11.92, 32.54], [1.74, 0.71, 29.58], [0.15, 2.67, 31.05]], "relaxed_positions_A": [[0.4, 2.21, 7.09], [0.62, 4.19, 7.3], [0.2, 0.24, 7.44], [2.32, 2.2, 7.64], [1.96, 3.92, 8.77], [2.76, 0.56, 8.9], [1.44, 5.42, 9.96], [3.19, 3.25, 10.19], [1.4, 1.06, 10.37], [2.84, 5.86, 11.42], [1.91, 2.64, 11.56], [2.41, 4.27, 12.61], [2.18, 0.0, 12.8], [0.48, 2.16, 12.99], [3.83, 3.8, 14.04], [0.94, 0.59, 14.2], [3.37, 5.37, 15.25], [1.22, 3.22, 15.44], [3.37, 1.06, 15.63], [0.94, 5.84, 16.67], [3.83, 2.63, 16.84], [0.48, 4.27, 17.88], [0.26, 0.0, 18.07], [2.41, 2.16, 18.27], [1.9, 3.8, 19.31], [2.86, 0.59, 19.48], [1.44, 5.37, 20.52], [3.15, 3.22, 20.71], [1.44, 1.06, 20.9], [2.86, 5.84, 21.94], [1.9, 2.63, 22.11], [2.41, 4.27, 23.15], [2.18, 0.0, 23.35], [0.48, 2.16, 23.54], [3.84, 3.82, 24.56], [0.94, 0.58, 24.73], [3.41, 5.4, 25.78], [1.18, 3.23, 25.99], [3.37, 0.97, 26.12], [0.82, 5.77, 27.35], [3.61, 2.62, 27.23], [0.06, 4.23, 28.31], [3.77, 12.8, 28.95], [2.11, 2.05, 28.4], [2.5, 4.31, 30.04], [2.32, 8.64, 7.09], [2.55, 10.62, 7.3], [2.12, 6.67, 7.44], [0.4, 8.63, 7.64], [0.04, 10.35, 8.77], [0.84, 6.99, 8.9], [3.37, 11.85, 9.96], [1.26, 9.68, 10.19], [3.32, 7.49, 10.37], [0.92, 12.29, 11.42], [3.83, 9.07, 11.56], [0.48, 10.7, 12.61], [0.26, 6.43, 12.8], [2.41, 8.59, 12.99], [1.9, 10.23, 14.04], [2.86, 7.02, 14.2], [1.44, 11.8, 15.25], [3.15, 9.65, 15.44], [1.44, 7.49, 15.63], [2.86, 12.27, 16.67], [1.9, 9.06, 16.84], [2.41, 10.7, 17.88], [2.18, 6.43, 18.07], [0.48, 8.59, 18.27], [3.83, 10.23, 19.31], [0.94, 7.02, 19.48], [3.37, 11.8, 20.52], [1.22, 9.65, 20.71], [3.37, 7.49, 20.9], [0.94, 12.27, 21.94], [3.83, 9.06, 22.11], [0.48, 10.7, 23.15], [0.26, 6.43, 23.35], [2.41, 8.59, 23.54], [1.9, 10.22, 24.58], [2.9, 7.03, 24.77], [1.45, 11.8, 25.77], [3.13, 9.67, 26.0], [1.57, 7.39, 26.31], [2.83, 12.23, 27.22], [1.9, 9.02, 27.39], [2.21, 10.73, 28.42], [1.79, 6.06, 29.12], [0.63, 8.43, 28.81], [-0.0, 10.5, 29.93], [2.79, 6.58, 53.43], [0.87, 4.93, 52.19], [0.87, 7.88, 52.19], [2.79, 9.59, 51.23], [0.87, 6.63, 49.89], [2.79, 4.9, 48.86], [2.79, 8.2, 48.85], [0.87, 9.7, 47.7], [2.79, 6.71, 46.58], [0.87, 4.99, 45.43], [0.87, 8.2, 45.43], [2.79, 9.7, 44.28], [0.87, 6.71, 43.16], [2.79, 4.99, 42.01], [2.79, 8.2, 42.01], [0.87, 9.7, 40.86], [2.79, 6.71, 39.74], [0.87, 4.99, 38.59], [0.87, 8.2, 38.59], [2.79, 9.7, 37.44], [0.87, 6.71, 36.32], [2.8, 5.13, 35.16], [2.78, 8.24, 35.12], [0.81, 9.81, 34.2], [3.06, 6.93, 32.41], [1.16, 5.01, 32.3], [1.11, 7.44, 30.36], [1.91, 10.06, 31.42], [2.79, 0.15, 53.43], [0.87, 11.36, 52.19], [0.87, 1.45, 52.19], [2.79, 3.16, 51.23], [0.87, 0.2, 49.89], [2.79, 11.33, 48.86], [2.79, 1.77, 48.85], [0.87, 3.27, 47.7], [2.79, 0.28, 46.58], [0.87, 11.42, 45.43], [0.87, 1.77, 45.43], [2.79, 3.27, 44.28], [0.87, 0.28, 43.16], [2.79, 11.42, 42.01], [2.79, 1.77, 42.01], [0.87, 3.27, 40.86], [2.79, 0.28, 39.74], [0.87, 11.42, 38.59], [0.87, 1.77, 38.59], [2.79, 3.27, 37.44], [0.87, 0.28, 36.32], [2.76, 11.5, 35.27], [2.78, 1.9, 35.18], [0.86, 3.41, 34.33], [2.65, 0.98, 32.4], [0.45, 11.96, 32.63], [1.83, 0.65, 29.54], [0.07, 2.64, 31.06]], "largest_force_eV_per_A": 0.034}, "notes_on_the_results": {"warnings": ["Alone, the slab of Au₂O₃ has states deep in its gap, as a face that isn't fully reconstructed does. Its bare levels, the dipole and the work may therefore be far from a real surface's, and so may the line-up where the crystals hardly bond.", "The joined cell has next to no gap in r²SCAN, so the offsets depend on how the states there are filled.", "The joined cell has rearranged, moving an atom of Sc in AgScSe₂ by 2.7 Å, and another search could end elsewhere.", "The crystals have begun to react or mix, and the values include that. These atoms have lost at least half of their shortest bonds to their own crystal, and are bonded to the other: 1 O of Au₂O₃ (from Au to Sc)."]}, "run_times": ["structure search with the learned potential PET-MAD and D3 (146 atoms): 522 s on 16 vCPUs (AMD EPYC).", "r²SCAN+rVV10 potentials and edges of a bulk crystal in our DFT code, 2 runs (4 to 10 atoms): 3 to 10 s each on 16 vCPUs (AMD EPYC).", "HSE06 band edges of a bulk crystal in our DFT code, 2 runs (4 to 10 atoms): 13 to 14 s each on 16 vCPUs (AMD EPYC).", "r²SCAN+rVV10 relaxation of a slab in our DFT code, 3 runs (56 to 146 atoms): 76 to 895 s each on 16 vCPUs (Intel Xeon).", "r²SCAN+rVV10 single point of a slab in our DFT code, 3 runs (56 to 146 atoms): 44 to 285 s each on 16 vCPUs (AMD EPYC, Intel Xeon)."]}